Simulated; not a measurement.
{"formula": "La6Mg23Ge", "space_group": "Fm-3m", "property": "orbital make-up of the electronic states", "method": {"name": "r²SCAN, with Löwdin's projections of the states", "program": "our DFT code", "known_error": "In our tests on 61 crystals, our DFT code and VASP agreed within 0.05 eV on a centre and 1 point on a share nine times in ten, but another choice of orbitals often changes a share by 10 to 60% of itself, and typically moves a centre by 0.1 eV, or by 0.3 for an early metal's d and 0.7 for a metal's p."}, "notes": ["Our DFT code projects the states on free atoms' orbitals, made orthogonal by Löwdin's method, and our own script averages over energy, so counts and shares are approximate.", "A shell's centre is the mean energy of the middle 80% of its filled states, over all its element's atoms, and its marks are the means around their 10% and 90% points. Its count includes its share of the bonds, so a formally empty shell has one too.", "Energies are from the Fermi level, and states are counted down to −12 eV, or −17 for La 5d, Ge 4s and Ge 4p. A shell may have gaps between its marks, so its centre is a mean and needn't be a level. Weight in a distant band can pull a mark far out, and the centre too.", "Densities of states are of both spins, and are converged to about 5%, except beside narrow peaks and in dips. Those at the Fermi level are averaged over about 0.1 eV, so beside a steep edge they take in its tail.", "The d shell of La is wide enough to take in part of the neighbours' states, so its weight in the filled states and at the Fermi level can be too high.", "The f shell of La is empty in the free atom, so its count is mixed in from other states, and its weight in the filled states and at the Fermi level depends much on the projection."], "caution": "Some of these results are doubtful; see the notes after them.", "values": {"filled_shells": {"La 5d": {"electrons_per_atom": 2.8, "centre_eV": -1.23, "lower_mark_eV": -3.3, "upper_mark_eV": -0.2}, "La 4f": {"electrons_per_atom": 0.1, "centre_eV": -0.87, "lower_mark_eV": -2.4, "upper_mark_eV": -0.1}, "Ge 4s": {"electrons_per_atom": 1.4, "centre_eV": -7.64, "lower_mark_eV": -7.7, "upper_mark_eV": -6.5}, "Ge 4p": {"electrons_per_atom": 3.0, "centre_eV": -1.41, "lower_mark_eV": -2.2, "upper_mark_eV": -0.6}}, "states_at_the_fermi_level_per_eV_per_atom": 0.65, "mean_states_per_eV_per_atom_in_ranges_from_the_fermi_level": {"−1.5 to 0 eV": 0.62, "−0.3 to 0 eV": 0.59, "0 to 0.3 eV": 0.57, "0 to 1.5 eV": 0.61}, "shares_at_the_fermi_level_percent": {"La 5d": 43, "La 4f": 3, "Ge 4p": 1, "the rest": 53}, "states_at_the_fermi_level_per_eV_per_atom_of_its_element": {"La 5d": 1.39, "La 4f": 0.097, "Ge 4s": 0.011, "Ge 4p": 0.15}}, "structure": {"cell": {"a": 14.672}, "sites": [["La", "24e", 0.2931, 0, 0], ["Mg", "4a", 0, 0, 0], ["Mg", "24d", 0, 0.25, 0.25], ["Mg", "32f", 0.1226, 0.1226, 0.1226], ["Mg", "32f", 0.3274, 0.3274, 0.3274], ["Ge", "4b", 0.5, 0.5, 0.5]], "relaxed_in": "r²SCAN", "starting_structure": "a guess, made by putting other elements into another crystal's structure, and relaxing or resizing it with learned potentials"}, "ground_state": {"method": "r²SCAN", "program": "our DFT code", "energy_above_hull_meV_per_atom": 0, "magnetic_order": "none"}, "notes_on_the_results": {"notes": ["Within 1.5 eV of the Fermi level the density of states, per eV and atom and averaged over about 0.1 eV, is highest (0.92) at the upper end of that range. Within 1.5 eV of the Fermi level it is lowest (0.40) at +0.40 eV.", "The rest of the states lies in shells that aren't named, such as most elements' outer s, or in no orbital, as between the atoms. At the Fermi level it is so large that the named shells are a poor description. Most metals' empty p shells aren't projected on, so their neighbours' counts and shares take in part of that weight."]}, "run_times": {"this_property": ["Our DFT code, r²SCAN single point with density of states (30 atoms, 5×5×5 k-mesh, 8×8×8 k-mesh for the density of states): 45 s on 16 vCPUs (AMD EPYC)."]}}